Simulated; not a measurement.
{"property": "cleavage with guests", "host": "TiN", "host_structure": "rock-salt", "plane": "(1 0 0)", "guest": "P on N sites", "coverage": "2.79 per nm², which is 1 in 4 of the plane's own cells", "series": ["The cleavage of rock-salt TiN on (1 0 0), with guests on N sites, 1 in 4 cells", "The cleavage of rock-salt TiN on (1 0 0), with P on N sites"], "definition": "The guests lie in an ordered sheet at the cut. The work of separation is the energy to part the crystal at a cut, per unit area, and so is the sum of the two new faces' energies. The rigid one moves the two sides apart with no atom relaxed, and the traction is its slope with the opening. The relaxed work's change for each guest is the guest's energy on the new face less that in the crystal, which is the segregation energy in Rice and Wang's theory of embrittlement. A negative one weakens the crystal. The number of guests is fixed, as in a fast fracture, and every cell is neutral. The relaxed work takes them from their lowest form in the crystal to their lowest on a face, and the rigid one parts the crystal as it has relaxed around them. The rigid values are those of one cut. The cut one layer further along, or one that leaves the guests on the other half, can be weaker. Other defects of the same atoms in the crystal, such as an interstitial guest beside a vacancy, weren't searched, and may be lower. The z axis is the plane's normal, so a slab's upper face is (1 0 0).", "method": "r²SCAN in VASP 6.6.1 (a patched build), on 48 sites that are 12.7 Å thick, in a cell of 5.98 × 5.98 Å, with about 12.5 Å of vacuum once they're apart. The learned potential PET-MAD ranked the plane's cuts, of which r²SCAN's lowest was taken, and searched the clean faces for a reconstruction in this cell. It then relaxed the guest from the faces' outermost N sites, and from each sort of N site in the crystal, in 22 relaxations. r²SCAN relaxed the lowest forms, and every value and structure here is DFT's. In the crystal the plane's lattice and the cell's lean were held, and its height relaxed on the coarser mesh, so the traction at no opening isn't quite zero. The guest was given no moment of its own in its relaxations. In the guest's relaxations, the host's own atoms were given moments only on a face whose clean form has some. Proposed forms in which a layer peels off were left out, since in a metastable crystal they begin another phase. So were clean faces on which the search's heat or hard shakes had put an atom on another element's site, or sunk one metal below another, which takes diffusion. The slab's middle, with 16 of its atoms, was held as in the crystal. The rest was relaxed on 16 k-points, and the energy is on 49 k-points, with Methfessel–Paxton smearing of 0.2 eV and, where its faces differ, a dipole correction. A relaxation had that only if the slab has a gap and its two vacuum levels differ by over 1 eV. The closed cell has the same points in the plane, and its cut was opened by lengthening its third vector, with fewer points along that as it opens, which can move the curve's tail by up to 3% of the work. All values are from plane waves to 600 eV and the PAW datasets Ti_sv_GW, N_GW_new and P_h. Stresses were corrected for the basis's Pulay stress. Moments, parallel on each face, were tried on any d elements among the atoms that lose bonds, and then also on any C or N that loses about three or more. A magnetic state is given if it's over 4 meV lower, so where moments are just setting in, a traction can be too high by a few per cent of the peak. PBEsol, RPBE and r²SCAN+rVV10 repeated the key energies, and the traction at r²SCAN's peak, as single points on its structures, strained to their own lattices, but for r²SCAN+rVV10, which is on r²SCAN's. The other functionals had the starting moments of r²SCAN's magnetic states, and tried no others. Bader's charges are from critic2. Neighbours are listed out to 2.58 Å, or to 1.22 times the nearest one's distance if that is more, and gaps are those on the k-mesh. There is no spin–orbit coupling, zero-point motion or temperature.", "known_errors": "Values of this sort haven't been checked against measurements. In a few tests, a finer k-mesh, a thicker slab or single points in a second code, our DFT code, moved a guest's change in the relaxed work by about 0.01 eV, or under 1% of its cell's work. A harder search of 9 random cases moved none by over 0.01 eV. Those forms are included, but a face, or a guest on a site, may have a lower one too. The changes in the rigid work and the traction depend far more on the guest's form, and on how it lies to the cut: with N in AlN, two equally low forms give the first as 0.0 and −1.0 eV. ", "change_in_the_relaxed_work_eV_per_guest": {"r2SCAN": -3.67, "PBEsol": -3.43, "RPBE": -3.28, "r2SCAN+rVV10": -3.68}, "agreement_on_that_change": "The methods agree on the sign. They span 0.4 eV, or 11% of their mean size.", "change_in_the_relaxed_work_percent": {"r2SCAN": -55.6, "PBEsol": -52.2, "RPBE": -70.5, "r2SCAN+rVV10": -46.1}, "change_in_the_rigid_work_eV_per_guest": {"r2SCAN": -1.27, "PBEsol": -1.12, "RPBE": -1.09, "r2SCAN+rVV10": -1.28}, "change_in_the_peak_traction_percent": {"r2SCAN": -15.1, "PBEsol": -13.6, "RPBE": -16.0, "r2SCAN+rVV10": -14.3}, "agreement_on_the_traction's_change": "The methods agree on the sign. They span 2.4 percentage points, or 16% of their mean size.", "relaxed_work_of_separation_J_per_m2": {"with_guests": {"r2SCAN": 1.314, "PBEsol": 1.422, "RPBE": 0.604, "r2SCAN+rVV10": 1.929}, "clean": {"r2SCAN": 2.96, "PBEsol": 2.98, "RPBE": 2.04, "r2SCAN+rVV10": 3.58}}, "peak_traction_GPa": {"with_guests": {"r2SCAN": 27.2, "PBEsol": 29.0, "RPBE": 22.6, "r2SCAN+rVV10": 29.1}, "clean": {"r2SCAN": 32.0, "PBEsol": 33.5, "RPBE": 26.9, "r2SCAN+rVV10": 34.0}}, "cut": {"bonds_broken_in_the_cell": "8 Ti–N of 2.12 Å", "outermost_atoms": "4 Ti + 4 N on both faces", "gap_between_its_atomic_planes_ang": 2.12}, "perfect_crystal_r2SCAN": {"space_group": "Fm-3m (225)", "conventional_cell_to_which_the_indices_refer": {"a_ang": 4.231}, "atoms": [{"element": "Ti", "neighbours_ang": "6 N at 2.116", "bader_charge_e": 1.83}, {"element": "N", "neighbours_ang": "6 Ti at 2.116", "bader_charge_e": -1.83}]}, "guest_in_the_crystal_r2SCAN": {"distance_from_the_cut's_middle_ang": 1.09, "neighbours_ang": "4 Ti at 2.260, 2 Ti at 2.319", "bader_charge_e": -1.44, "expansion_along_the_normal_on_the_coarser_mesh_ang": 0.19, "that_on_the_finer_mesh_estimated_from_its_remaining_stress_ang": 0.14, "starts_on_the_coarser_mesh": [{"start": "one of the search's", "ended": "as the one given"}], "structure": {"cell_ang": [[5.984, 0.0, 0.0], [0.0, 5.984, 0.0], [0.0, 0.0, 12.88]], "atoms_ang": ["Ti 2.992 2.992 1.098", "N -1.503 1.489 1.107", "Ti 4.486 4.490 3.241", "N 0.000 2.992 3.284", "Ti 5.984 5.984 5.367", "N 1.501 4.494 5.367", "Ti 7.482 7.478 7.492", "N 2.992 5.984 7.493", "Ti 8.976 8.976 9.635", "N 4.481 7.473 9.626", "Ti 10.370 10.574 11.806", "Ti 2.992 5.984 1.105", "N -1.503 4.495 1.107", "Ti 4.486 7.478 3.241", "N 0.000 5.984 3.234", "Ti 5.984 8.976 5.367", "N 1.501 7.475 5.367", "Ti 7.482 10.474 7.492", "N 2.992 8.976 7.499", "Ti 8.976 11.968 9.628", "N 4.481 10.479 9.626", "Ti 10.370 13.362 11.806", "N 5.984 11.968 11.806", "Ti 5.984 2.992 1.246", "N 1.503 1.489 1.107", "Ti 7.482 4.490 3.241", "N 2.992 2.992 3.234", "Ti 8.976 5.984 5.367", "N 4.483 4.494 5.367", "Ti 10.470 7.478 7.492", "N 5.984 5.984 7.499", "Ti 11.968 8.976 9.487", "N 7.487 7.473 9.626", "Ti 13.566 10.574 11.806", "N 8.976 8.976 11.806", "Ti 5.984 5.984 1.098", "N 1.503 4.495 1.107", "Ti 7.482 7.478 3.241", "N 2.992 5.984 3.240", "Ti 8.976 8.976 5.367", "N 4.483 7.475 5.367", "Ti 10.470 10.474 7.492", "N 5.984 8.976 7.449", "Ti 11.968 11.968 9.635", "N 7.487 10.479 9.626", "Ti 13.566 13.362 11.806", "N 8.976 11.968 11.806", "P 5.984 8.976 11.806"]}}, "guest_on_a_face_r2SCAN": {"face": "upper", "height_over_the_host's_outermost_atom_ang": 0.96, "neighbours_ang": "4 Ti at 2.467", "bader_charge_e": -1.44, "work_function_eV": {"upper_face": 4.1, "lower_face": 2.74}, "starts_on_the_coarser_mesh": [{"start": "one of the search's", "ended": "as the one given"}], "structure": {"cell_ang": [[5.984, 0.0, 0.0], [0.0, 5.984, 0.0], [0.0, 0.0, 23.1]], "atoms_ang": ["Ti 2.993 2.992 6.368", "N -1.495 1.496 6.205", "Ti 4.487 4.489 8.379", "N 0.001 2.992 8.363", "Ti 5.985 5.984 10.481", "N 1.497 4.488 10.481", "Ti 7.481 7.480 12.597", "N 2.993 5.984 12.597", "Ti 8.977 8.976 14.695", "N 4.490 7.481 14.731", "Ti 10.421 10.524 16.742", "Ti 2.993 5.984 6.375", "N -1.495 4.487 6.205", "Ti 4.487 7.478 8.379", "N 0.001 5.984 8.357", "Ti 5.985 8.976 10.481", "N 1.497 7.480 10.481", "Ti 7.481 10.472 12.597", "N 2.993 8.976 12.597", "Ti 8.977 11.968 14.668", "N 4.490 10.471 14.731", "Ti 10.421 13.412 16.742", "N 5.985 11.968 16.791", "Ti 5.985 2.992 6.374", "N 1.496 1.496 6.205", "Ti 7.482 4.489 8.379", "N 2.993 2.992 8.357", "Ti 8.977 5.984 10.481", "N 4.489 4.488 10.481", "Ti 10.473 7.480 12.597", "N 5.985 5.984 12.597", "Ti 11.969 8.976 14.640", "N 7.480 7.481 14.731", "Ti 13.517 10.524 16.742", "N 8.977 8.976 16.791", "Ti 5.985 5.984 6.368", "N 1.496 4.487 6.205", "Ti 7.482 7.478 8.379", "N 2.993 5.984 8.362", "Ti 8.977 8.976 10.481", "N 4.489 7.480 10.481", "Ti 10.473 10.472 12.597", "N 5.985 8.976 12.597", "Ti 11.969 11.968 14.695", "N 7.480 10.471 14.731", "Ti 13.517 13.412 16.742", "N 8.977 11.968 16.924", "P 5.985 8.976 17.879"]}}, "clean_slab_r2SCAN": {"work_function_eV": 2.76, "largest_move_from_the_crystal's_sites_ang": 0.13}, "rigid_opening_with_guests_r2SCAN": {"columns": ["opening_ang", "energy_J_per_m2", "traction_GPa"], "rows": ["0 | 0.0 | 1.03", "0.25 | 0.408 | 25.1", "0.38 | 0.755 | 27.2", "0.45 | 0.943 | 26.7", "0.65 | 1.443 | 22.5", "0.9 | 1.916 | 15.6", "1.4 | 2.453 | 6.78", "2.2 | 2.791 | 2.4", "apart | 3.073 | –"]}, "rigid_opening_clean_r2SCAN": {"columns": ["opening_ang", "energy_J_per_m2", "traction_GPa"], "rows": ["0 | 0.0 | -0.44", "0.25 | 0.461 | 29.4", "0.38 | 0.867 | 32.0", "0.45 | 1.091 | 31.7", "0.65 | 1.693 | 27.5", "0.9 | 2.293 | 19.7", "1.4 | 2.967 | 8.1", "2.2 | 3.341 | 2.48", "apart | 3.642 | –"]}, "run_times": ["r²SCAN relaxation of the crystal, in VASP (2 atoms): 165 s on 16 vCPUs (AMD EPYC).", "a search of cuts and their faces on the learned potential PET-MAD (12 atoms): 107 s on 16 vCPUs (AMD EPYC).", "r²SCAN relaxation of a slab, in VASP (12 atoms): 545 s on 16 vCPUs (AMD EPYC).", "r²SCAN trial of moments, in VASP (12 atoms): 229 s on 16 vCPUs (AMD EPYC).", "r²SCAN relaxation of a slab, from a shake, in VASP (12 atoms): 554 s on 16 vCPUs (AMD EPYC).", "a search of faces in a wider cell on the learned potential PET-MAD (48 atoms): 321 s on 16 vCPUs (Intel Xeon).", "r²SCAN relaxation of a slab, in VASP, 2 runs (48 atoms): 872 to 1,880 s each on 32 vCPUs (AMD EPYC, Intel Xeon).", "r²SCAN trial of moments, in VASP (48 atoms): 2,913 s on 32 vCPUs (Intel Xeon).", "r²SCAN relaxation of a slab, from a shake, in VASP (48 atoms): 5,704 s on 32 vCPUs (AMD EPYC).", "a search of a guest's sites on the learned potential PET-MAD (48 atoms): 113 s on 16 vCPUs (Intel Xeon).", "r²SCAN single point of the closed cell, in VASP, 3 runs (48 atoms): 550 to 1,111 s each on 32 vCPUs (AMD EPYC, Intel Xeon).", "r²SCAN single point of a slab, in VASP, 4 runs (48 atoms): 1,246 to 3,971 s each on 32 vCPUs (AMD EPYC, Intel Xeon).", "r²SCAN single point of a partly opened cut, in VASP, 14 runs (48 atoms): 997 to 1,390 s each on 32 vCPUs (AMD EPYC, Intel Xeon).", "PBEsol relaxation of the crystal, in VASP (2 atoms): 27 s on 16 vCPUs (AMD EPYC).", "PBEsol single point of the closed cell, in VASP, 2 runs (48 atoms): 704 to 714 s each on 32 vCPUs (AMD EPYC).", "PBEsol single point of a slab, in VASP, 4 runs (48 atoms): 696 to 1,066 s each on 32 vCPUs (AMD EPYC, Intel Xeon).", "PBEsol single point of a partly opened cut, in VASP, 2 runs (48 atoms): 617 to 832 s each on 32 vCPUs (AMD EPYC, Intel Xeon).", "RPBE relaxation of the crystal, in VASP (2 atoms): 20 s on 16 vCPUs (AMD EPYC).", "RPBE single point of the closed cell, in VASP, 2 runs (48 atoms): 676 to 833 s each on 32 vCPUs (AMD EPYC).", "RPBE single point of a slab, in VASP, 4 runs (48 atoms): 737 to 980 s each on 32 vCPUs (AMD EPYC).", "RPBE single point of a partly opened cut, in VASP, 2 runs (48 atoms): 990 to 1,062 s each on 32 vCPUs (AMD EPYC).", "r²SCAN+rVV10 single point of the closed cell, in VASP, 2 runs (48 atoms): 923 to 1,084 s each on 32 vCPUs (AMD EPYC).", "r²SCAN+rVV10 single point of a slab, in VASP, 4 runs (48 atoms): 1,050 to 1,665 s each on 32 vCPUs (AMD EPYC).", "r²SCAN+rVV10 single point of a partly opened cut, in VASP, 2 runs (48 atoms): 1,012 to 1,867 s each on 32 vCPUs (AMD EPYC).", "r²SCAN relaxation of the crystal with its guest, in VASP (48 atoms): 2,118 s on 32 vCPUs (AMD EPYC)."]}